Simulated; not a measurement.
{"material": "P4/mbm Nb₃B₂(100) on I4₁/a BaAu₂O₄(101)", "family": "metals on semiconductors and insulators", "design": {"substrate": "BaAu2O4", "film": "Nb3B2", "fit": 1}, "method": "One abrupt interface between two stoichiometric slabs in vacuum, at 0 K, with the film strained to the substrate. Indices are on the axes of each space group's standard setting. Each crystal was relaxed beforehand in r²SCAN+rVV10 in VASP. The learned potential PET-MAD ranked its faces and endings, and with D3 chose the arrangement, and but for magnetic metals and some other magnets set the film's thinning and inner displacements and each slab's far face, which DFT holds as they are. r²SCAN+rVV10 in our DFT code (PAW, 480 eV, dipole correction) relaxed up to 6 Å on each side of the interface, and the same atoms of each slab alone, for up to three pairs of endings. The values are those of the pair with the highest work of separation less the cost of its two cuts, which is the potential's less what the bare slabs gain in DFT. Band edges are those of the unstrained bulk crystals in HSE06, plus any spin–orbit shift from r²SCAN in VASP, lined up by the atoms' potentials in each slab's middle, and followed to the interface along any field there.", "check_against_measurements": {"summary": "The barriers were compared with published measurements on 249 pairs, whatever face was measured and with a pair's two barriers related by its measured gap, and were 0.45 eV off for electrons and 0.53 for holes (root mean square), with the largest misses on wide gaps. Their differences between two substrates under one metal beat predicting none, though for electrons only narrowly without the gaps of over 5 eV, but those between two metals on one substrate didn't: they were 0.44 eV off against 0.38, though 70% of those measured at 0.2 eV or more had the right sign. The works were compared with those of 62 pairs, mostly from liquid drops on ceramics or glass and then raised by 28% (the median by which the solid metals' calculated surface energies exceed their liquids' measured surface tensions), and were 0.76 J/m² too high on average, most of all on nitrides, SiC and diamond, and their differences were worse than predicting none (1.04 against 0.54 J/m²). The dipole is unchecked. Where two metals' barriers were calculated to differ by 0.65 eV or more, the measured difference was typically a third of that, so a ranking of metals is the calculation's, and may not hold in real contacts. The 25 electron barriers that were calculated at 0.6 eV or less, with 1.5 eV or more for holes, were 0.5 eV too low on average. About a fifth of the library was added after this comparison: most of its magnets, ordered alloys and semimetals, every crystal of over 24 atoms, and those with Pr, Nd or a noble gas. Eleven electron barriers with those metals, seven of them Cr's, were then 0.77 eV off, or 0.43 without Cr on BN, which was 2.2 eV too low. Three more were stopped unfinished.", "properties": {"electron barrier": {"bar": "missed, with an error in a change of substrate of 0.63 eV, against a bar of 0.40 and 1.31 for predicting no change", "least_change_taken_as_resolved": "0.65 eV"}, "hole barrier": {"bar": "missed, with an error in a change of substrate of 0.80 eV, against a bar of 0.40 and 1.71 for predicting no change", "least_change_taken_as_resolved": "0.8 eV"}}, "failed": {"a barrier's change between two metals on one substrate": "an error of 0.44 eV, against a bar of 0.40 and 0.38 for predicting no change", "work of separation": "an error in a change of 1.04 J/m², against a bar of 0.45 and 0.54 for predicting no change"}}, "known_limit": "Against measurements of liquid metals on crystals with a gap, this method's works of separation did worse than predicting no change. They are those of ideal, clean faces, and can be many times the measured ones, above all on diamond, SiC and nitrides. Our DFT code often warns that a k-mesh, which is shifted off Γ, lacks the crystal's symmetry. For 107 bulk crystals with that warning, the HSE06 gaps were within 0.1 eV of VASP's. Its effect on the slabs is untested.", "warnings": ["Nothing tests how far the two crystals would react in time, or whether this interface could be grown. Other faces, endings or oxygen contents can give very different values."], "caution": "Some of these results are doubtful; see the notes after them.", "substrate": {"formula": "BaAu2O4", "space_group": "I4_1/a", "lattice_lengths_A": [6.426, 6.426, 10.284], "face": "(101)", "cells_in_the_ending": 2, "outer_planes_before_relaxing": "O, Au at 1.0 Å, Ba₂O₂ at 1.7 Å, O at 2.0 Å", "on_the_relaxed_bare_face": "each element's outermost atom lies at a depth of 0.0 Å for O, 1.1 Å for Au and 1.6 Å for Ba", "hse06_gap_eV": 3.01, "r2scan_rvv10_gap_without_spin_orbit_coupling_eV": 1.83, "spin_orbit_coupling_included": true, "bare_ionisation_energy_eV": 6.01, "bare_electron_affinity_eV": 3.0}, "film": {"formula": "Nb3B2", "space_group": "P4/mbm", "lattice_lengths_A": [6.195, 6.195, 3.289], "face": "(100)", "cells_in_the_ending": 1, "outer_planes_before_relaxing": "Nb, B at 0.5 Å, Nb at 1.1 Å, B at 1.8 Å", "on_the_relaxed_bare_face": "each element's outermost atom lies at a depth of 0.0 Å for Nb and 0.5 Å for B", "note": "The lattice lengths are the unstrained crystal's, and the bare levels the strained film's.", "bare_work_function_eV": 3.94}, "fit": "4 cells of Nb₃B₂(100) on 2 of BaAu₂O₄(101), with [011] along [1-1-1], in 77.9 Å² and 192 atoms; the film is strained by −2.1% and −2.3% in the plane and +1.2% along its normal", "values": {"electron_barrier_eV": 1.48, "hole_barrier_eV": 1.53, "work_of_separation_J_per_m2": 5.22, "shortest_distance_across_A": 1.41, "interface_dipole_eV": -0.54}, "standard_errors": {}, "definitions": {"electron_barrier_eV": "The substrate's conduction edge less the Fermi level.", "hole_barrier_eV": "The Fermi level less the substrate's valence edge.", "work_of_separation_J_per_m2": "The energy to part the interface into two relaxed slabs, with the film still strained.", "shortest_distance_across_A": "The shortest distance between an atom of the substrate and one of the film.", "interface_dipole_eV": "How far joining raises the film's levels against the substrate's, from where a common vacuum level puts them."}, "search": ["the learned potential PET-MAD, with D3's dispersion, relaxed 96 placings of 6 pairs of endings, and has a work of separation of 5.46 J/m² for this one", "BaAu₂O₄(101) is made neutral by a partly filled outer plane, and ends, before relaxing and in 2 cells of its face, in O, Au at 1.0 Å, Ba₂O₂ at 1.7 Å, O at 2.0 Å", "Nb₃B₂ ends, before relaxing and in one cell of its face, in Nb, B at 0.5 Å, Nb at 1.1 Å, B at 1.8 Å"], "other_endings": ["in the same DFT with BaAu₂O₄ ending in Au, Ba₂O₂ at 0.8 Å, O₂ at 1.0 Å, O₂ at 1.7 Å and Nb₃B₂ ending in Nb, B at 0.7 Å, Nb at 1.1 Å, Nb at 2.0 Å, which ranks 0.33 J/m² behind: electron barrier 1.44 eV, hole barrier 1.56 eV, dipole −0.67 eV and work of separation 5.31 J/m², with a bare ionisation energy of 5.70 eV for BaAu₂O₄, a bare work function of 3.46 eV for Nb₃B₂ and Nb–O nearest across (its joined cell's furthest atom, of Au, moved 2.17 Å; less sure, for a field in a slab, states deep in a bare slab's gap, a rearranged joined cell and the start of a reaction or of mixing)", "in the same DFT with Nb₃B₂ ending in Nb, B at 0.7 Å, Nb at 1.1 Å, Nb at 2.0 Å, which ranks 0.43 J/m² behind: electron barrier 1.40 eV, hole barrier 1.60 eV, dipole −0.94 eV and work of separation 5.14 J/m², with a bare work function of 3.46 eV for Nb₃B₂ and Nb–O nearest across (its joined cell's furthest atom, of O, moved 2.11 Å; less sure, for states deep in a bare slab's gap, a rearranged joined cell and the start of a reaction or of mixing)"], "bonding": "shortest distance across 1.41 Å (B–O, the film's atom first); contacts within 1.17 times their covalent radii and 0.7 Å of both atoms' shortest: B–O 1.3 per nm² at 1.41 Å, Nb–O 18.0 per nm² at 1.95–2.13 Å, B–Au 1.3 per nm² at 2.31 Å, Nb–Au 1.3 per nm² at 2.57 Å, B–Ba 1.3 per nm² at 3.12 Å", "structure": {"cell_A": [[3.213, 6.063, 0.0], [-9.639, 6.063, 0.0], [0.0, 0.0, 50.4]], "symbols": "O Au Ba Ba O O O O O O O Au Au Au Au Au Au O O O O O O O O Ba Ba Au Au Ba Ba O O O O O O O O Au Au Au Au Au Au O O O O O O O O Ba Ba Au Au Ba Ba O O O O O O O O Au Au Au Au Au Au O O O O O O O O Ba Ba Au Au Ba Ba O O O O O O O O Au Au Au Au Au Au O O O O O O O Ba Ba Au O Nb B Nb B Nb Nb B Nb B Nb Nb B Nb B Nb Nb B Nb B Nb Nb B Nb B Nb Nb B Nb B Nb Nb B Nb B Nb Nb B Nb B Nb Nb B Nb B Nb Nb B Nb B Nb Nb B Nb B Nb Nb B Nb B Nb Nb B Nb B Nb Nb B Nb B Nb Nb B Nb B Nb Nb B Nb B Nb", "substrate_atoms": 112, "positions_from_the_learned_potential_A": [[-1.3, 7.72, 7.66], [-0.21, 6.59, 8.68], [-3.08, 8.71, 9.19], [-0.06, 2.39, 9.45], [-6.52, 5.31, 9.85], [-0.84, 4.92, 9.55], [1.57, 6.26, 9.61], [-4.31, 3.57, 10.41], [-7.44, 9.66, 10.27], [-1.8, 7.17, 11.22], [-8.16, 7.24, 11.22], [-7.97, 5.24, 11.32], [-3.3, 2.15, 11.39], [-5.15, 5.08, 11.4], [-1.65, 5.17, 11.36], [-6.45, 8.27, 11.3], [1.59, 5.2, 11.31], [-1.55, 3.17, 11.48], [-4.69, 9.28, 11.34], [-5.57, 6.81, 12.37], [0.92, 6.78, 12.38], [-4.88, 4.28, 13.23], [1.49, 4.16, 13.05], [-2.28, 5.42, 13.25], [-5.59, 11.46, 13.16], [-3.25, 7.98, 13.39], [-0.02, 1.91, 13.44], [-3.19, 3.86, 14.12], [-6.44, 9.9, 14.06], [-6.43, 5.79, 14.78], [-0.0, 5.79, 14.78], [-7.37, 8.36, 14.94], [-0.95, 8.36, 14.94], [-1.49, 3.52, 15.08], [-4.71, 9.58, 15.08], [-4.16, 6.99, 15.79], [-0.95, 0.93, 15.79], [-4.93, 4.52, 16.69], [1.49, 4.52, 16.69], [-8.03, 8.59, 16.82], [-3.21, 5.56, 16.82], [-4.82, 8.59, 16.82], [-1.61, 8.59, 16.82], [-6.43, 11.62, 16.82], [-1.61, 2.52, 16.82], [-1.49, 6.59, 16.96], [-7.92, 6.59, 16.96], [-5.48, 10.18, 17.86], [-2.27, 4.12, 17.86], [-4.93, 7.59, 18.56], [-1.72, 1.53, 18.56], [-2.27, 8.82, 18.71], [0.95, 2.75, 18.71], [-6.43, 5.32, 18.87], [0.0, 5.32, 18.87], [-3.21, 7.26, 19.55], [-0.0, 1.19, 19.55], [-6.43, 9.2, 20.23], [-3.21, 3.14, 20.23], [2.27, 5.7, 20.39], [-4.16, 5.7, 20.39], [-1.49, 6.92, 20.53], [-7.92, 6.92, 20.53], [-4.16, 10.4, 21.24], [-0.95, 4.33, 21.24], [-4.93, 7.93, 22.14], [-1.72, 1.86, 22.14], [1.61, 5.93, 22.27], [-3.21, 8.96, 22.27], [-8.03, 5.93, 22.27], [-4.82, 5.93, 22.27], [-0.0, 2.9, 22.27], [-1.61, 5.93, 22.27], [-4.71, 3.93, 22.4], [1.72, 3.93, 22.4], [-8.69, 7.52, 23.3], [-2.27, 7.52, 23.3], [-4.93, 11.0, 24.01], [-1.72, 4.93, 24.01], [-5.48, 6.16, 24.16], [0.95, 6.16, 24.16], [-6.43, 8.72, 24.32], [-3.21, 2.66, 24.32], [-6.38, 4.58, 24.92], [-0.02, 4.64, 25.12], [-0.09, 0.55, 25.51], [-3.24, 6.52, 25.56], [-0.98, 3.16, 26.08], [-4.11, 9.08, 25.7], [-4.64, 4.26, 25.8], [1.77, 4.31, 26.05], [-7.62, 7.02, 26.92], [-1.48, 7.65, 27.19], [-7.84, 5.06, 29.17], [-1.85, 4.92, 29.14], [-1.98, 3.02, 28.17], [-6.34, 6.19, 28.12], [2.11, 3.99, 28.0], [-4.62, 9.86, 27.48], [-0.15, 5.89, 28.26], [-4.71, 3.49, 27.89], [-5.0, 7.33, 27.36], [1.43, 7.08, 27.69], [-7.31, 9.33, 30.06], [-4.94, 5.2, 29.28], [-2.02, 8.86, 31.0], [-4.86, 8.85, 30.81], [-0.24, 3.43, 30.59], [0.59, 1.5, 28.85], [-3.17, 7.26, 29.1], [0.6, 7.49, 30.3], [2.87, 5.9, 30.6], [-5.17, 7.62, 42.74], [-3.56, 9.11, 42.22], [-6.78, 5.49, 41.91], [-6.77, 7.82, 41.03], [-5.17, 3.56, 40.6], [-5.17, 6.58, 39.75], [-6.77, 4.86, 39.29], [-6.77, 8.53, 38.63], [-6.78, 6.15, 37.99], [-5.17, 4.41, 37.53], [-5.17, 7.45, 36.63], [-3.57, 9.18, 36.18], [-6.78, 5.5, 35.53], [-6.77, 7.88, 34.91], [-5.17, 3.58, 34.43], [-5.17, 6.6, 33.6], [-6.77, 4.84, 33.04], [-6.65, 8.57, 31.88], [-6.75, 6.21, 31.96], [-5.13, 4.83, 31.17], [-1.95, 7.62, 42.74], [-3.56, 3.04, 42.22], [-3.56, 5.49, 41.91], [-3.56, 7.82, 41.03], [-1.96, 3.56, 40.6], [-1.96, 6.58, 39.75], [-3.56, 4.86, 39.29], [-3.56, 8.53, 38.63], [-3.56, 6.15, 37.99], [-1.96, 4.41, 37.53], [-1.96, 7.45, 36.63], [-3.56, 3.12, 36.18], [-3.56, 5.5, 35.55], [-3.56, 7.91, 34.87], [-1.96, 3.55, 34.39], [-1.95, 6.57, 33.59], [-3.56, 4.81, 33.07], [-3.55, 8.57, 32.33], [-3.54, 6.15, 32.01], [-1.9, 4.62, 31.2], [-1.95, 1.56, 42.74], [-0.35, 3.04, 42.22], [-0.35, 5.49, 41.91], [-0.35, 7.82, 41.03], [1.26, 3.56, 40.6], [1.26, 6.58, 39.75], [-0.35, 4.86, 39.29], [-3.56, 2.46, 38.63], [-0.35, 6.15, 37.99], [1.26, 4.41, 37.53], [-1.96, 1.38, 36.63], [-0.34, 3.12, 36.15], [-0.34, 5.48, 35.52], [-0.35, 7.91, 34.87], [1.27, 3.52, 34.33], [1.23, 6.57, 33.57], [-0.34, 4.84, 33.06], [-3.72, 2.55, 32.33], [-0.4, 6.18, 31.92], [1.25, 4.63, 31.2], [-8.38, 7.62, 42.74], [-6.77, 9.11, 42.22], [2.86, 5.49, 41.91], [-0.35, 1.75, 41.03], [-5.17, 9.62, 40.6], [-8.38, 6.58, 39.75], [-6.77, 10.92, 39.29], [-0.35, 2.46, 38.63], [2.86, 6.15, 37.99], [-5.17, 10.48, 37.53], [-8.38, 7.45, 36.63], [-6.78, 9.18, 36.15], [2.86, 5.49, 35.5], [-0.35, 1.82, 34.86], [-5.17, 9.61, 34.37], [-8.35, 6.62, 33.56], [-6.75, 10.8, 33.03], [-0.41, 2.46, 32.31], [2.89, 6.15, 32.03], [-5.06, 10.84, 31.1]], "relaxed_positions_A": [[-1.3, 7.72, 7.66], [-0.21, 6.59, 8.68], [-3.08, 8.71, 9.19], [-0.06, 2.39, 9.45], [-6.52, 5.31, 9.85], [-0.84, 4.92, 9.55], [1.57, 6.26, 9.61], [-4.31, 3.57, 10.41], [-7.44, 9.66, 10.27], [-1.8, 7.17, 11.22], [-8.16, 7.24, 11.22], [-7.97, 5.24, 11.32], [-3.3, 2.15, 11.39], [-5.15, 5.08, 11.4], [-1.65, 5.17, 11.36], [-6.45, 8.27, 11.3], [1.59, 5.2, 11.31], [-1.55, 3.17, 11.48], [-4.69, 9.28, 11.34], [-5.57, 6.81, 12.37], [0.92, 6.78, 12.38], [-4.88, 4.28, 13.23], [1.49, 4.16, 13.05], [-2.28, 5.42, 13.25], [-5.59, 11.46, 13.16], [-3.25, 7.98, 13.39], [-0.02, 1.91, 13.44], [-3.19, 3.86, 14.12], [-6.44, 9.9, 14.06], [-6.43, 5.79, 14.78], [0.0, 5.79, 14.78], [-7.37, 8.36, 14.94], [-0.95, 8.36, 14.94], [-1.49, 3.52, 15.08], [-4.71, 9.58, 15.08], [-4.16, 6.99, 15.79], [-0.95, 0.93, 15.79], [-4.93, 4.52, 16.69], [1.49, 4.52, 16.69], [-8.03, 8.59, 16.82], [-3.21, 5.56, 16.82], [-4.82, 8.59, 16.82], [-1.61, 8.59, 16.82], [-6.43, 11.62, 16.82], [-1.61, 2.52, 16.82], [-1.49, 6.59, 16.96], [-7.92, 6.59, 16.96], [-5.48, 10.18, 17.86], [-2.27, 4.12, 17.86], [-4.93, 7.59, 18.56], [-1.72, 1.53, 18.56], [-2.27, 8.82, 18.71], [0.95, 2.75, 18.71], [-6.43, 5.32, 18.87], [0.0, 5.32, 18.87], [-3.21, 7.26, 19.55], [0.0, 1.19, 19.55], [-6.43, 9.2, 20.23], [-3.21, 3.14, 20.23], [2.27, 5.7, 20.39], [-4.16, 5.7, 20.39], [-1.49, 6.92, 20.53], [-7.92, 6.92, 20.53], [-4.16, 10.4, 21.24], [-0.95, 4.33, 21.24], [-4.93, 7.93, 22.14], [-1.72, 1.86, 22.14], [1.61, 5.93, 22.27], [-3.21, 8.96, 22.27], [-8.03, 5.93, 22.27], [-4.82, 5.93, 22.27], [0.0, 2.9, 22.27], [-1.61, 5.93, 22.27], [-4.71, 3.93, 22.4], [1.72, 3.93, 22.4], [-8.69, 7.52, 23.3], [-2.27, 7.52, 23.3], [-4.93, 11.0, 24.01], [-1.72, 4.93, 24.01], [-5.48, 6.16, 24.16], [0.95, 6.16, 24.16], [-6.43, 8.72, 24.32], [-3.21, 2.66, 24.32], [-6.39, 4.58, 24.92], [-0.02, 4.64, 25.11], [-0.09, 0.54, 25.51], [-3.24, 6.52, 25.55], [-0.99, 3.18, 26.06], [-4.13, 9.1, 25.73], [-4.66, 4.26, 25.81], [1.76, 4.31, 26.05], [-7.63, 7.06, 26.9], [-1.46, 7.64, 27.15], [-7.85, 5.06, 29.21], [-1.83, 4.94, 29.09], [-1.97, 3.03, 28.14], [-6.34, 6.19, 28.07], [2.11, 4.0, 28.01], [-4.62, 9.9, 27.5], [-0.14, 5.9, 28.21], [-4.71, 3.46, 27.88], [-4.99, 7.32, 27.34], [1.41, 7.09, 27.63], [-7.25, 9.41, 30.07], [-4.95, 5.18, 29.21], [-2.04, 8.9, 30.95], [-4.86, 8.84, 30.79], [-0.23, 3.42, 30.58], [0.57, 1.5, 28.86], [-3.19, 7.26, 29.09], [0.53, 7.53, 30.23], [2.82, 5.91, 30.63], [-5.18, 7.6, 42.75], [-3.57, 9.09, 42.24], [-6.78, 5.48, 41.93], [-6.78, 7.8, 41.05], [-5.18, 3.54, 40.62], [-5.18, 6.56, 39.76], [-6.78, 4.84, 39.31], [-6.78, 8.51, 38.65], [-6.78, 6.13, 38.0], [-5.18, 4.4, 37.55], [-5.18, 7.43, 36.65], [-3.58, 9.16, 36.18], [-6.79, 5.49, 35.54], [-6.78, 7.87, 34.89], [-5.18, 3.55, 34.44], [-5.17, 6.59, 33.57], [-6.79, 4.82, 33.06], [-6.64, 8.57, 31.93], [-6.76, 6.2, 31.97], [-5.15, 4.86, 31.13], [-1.96, 7.6, 42.75], [-3.57, 3.03, 42.24], [-3.57, 5.48, 41.93], [-3.57, 7.8, 41.05], [-1.96, 3.54, 40.62], [-1.96, 6.56, 39.76], [-3.57, 4.84, 39.31], [-3.57, 8.51, 38.65], [-3.57, 6.13, 38.0], [-1.96, 4.4, 37.55], [-1.96, 7.43, 36.65], [-3.57, 3.09, 36.18], [-3.56, 5.48, 35.56], [-3.57, 7.88, 34.87], [-1.97, 3.52, 34.39], [-1.97, 6.56, 33.56], [-3.57, 4.81, 33.1], [-3.57, 8.56, 32.32], [-3.54, 6.13, 31.98], [-1.88, 4.64, 31.17], [-1.96, 1.54, 42.75], [-0.36, 3.03, 42.24], [-0.36, 5.48, 41.93], [-0.36, 7.8, 41.05], [1.25, 3.54, 40.62], [1.25, 6.56, 39.76], [-0.36, 4.84, 39.31], [-3.57, 2.45, 38.65], [-0.36, 6.13, 38.0], [1.25, 4.4, 37.55], [-1.96, 1.37, 36.65], [-0.35, 3.1, 36.16], [-0.35, 5.47, 35.54], [-0.36, 7.89, 34.87], [1.25, 3.5, 34.34], [1.22, 6.56, 33.59], [-0.35, 4.83, 33.08], [-3.75, 2.54, 32.31], [-0.37, 6.19, 31.88], [1.22, 4.6, 31.24], [-8.39, 7.6, 42.75], [-6.78, 9.09, 42.24], [2.86, 5.48, 41.93], [-0.36, 1.74, 41.05], [-5.18, 9.6, 40.62], [-8.39, 6.56, 39.76], [-6.78, 10.91, 39.31], [-0.36, 2.45, 38.65], [2.86, 6.13, 38.0], [-5.18, 10.46, 37.55], [-8.39, 7.43, 36.65], [-6.79, 9.16, 36.15], [2.86, 5.47, 35.53], [-0.36, 1.8, 34.88], [-5.18, 9.58, 34.39], [-8.37, 6.6, 33.54], [-6.77, 10.79, 33.07], [-0.47, 2.47, 32.35], [2.87, 6.15, 32.02], [-5.1, 10.81, 31.09]], "largest_force_eV_per_A": 0.046}, "notes_on_the_results": {"warnings": ["Alone, the slab of BaAu₂O₄ has states deep in its gap, as a face that isn't fully reconstructed does. Its bare levels, the dipole and the work may therefore be far from a real surface's, and so may the line-up where the crystals hardly bond.", "The joined cell has rearranged, moving an atom of O in BaAu₂O₄ by 2.5 Å, and another search could end elsewhere.", "The crystals have begun to react or mix, and the values include that. These atoms have lost at least half of their shortest bonds to their own crystal, and are bonded to the other: 4 O of BaAu₂O₄ (from Au to Nb), 1 Au of BaAu₂O₄ (from O to B) and 1 O of BaAu₂O₄ (from Au to B)."]}, "run_times": ["structure search with the learned potential PET-MAD and D3 (192 atoms): 910 s on 16 vCPUs (AMD EPYC).", "r²SCAN+rVV10 potentials and edges of a bulk crystal in our DFT code (14 atoms): 7 s on 16 vCPUs (AMD EPYC).", "HSE06 band edges of a bulk crystal in our DFT code (14 atoms): 18 s on 16 vCPUs (Intel Xeon).", "r²SCAN+rVV10 relaxation of a slab in our DFT code, 7 runs (80 to 192 atoms): 134 to 1,111 s each on 16 vCPUs (Intel Xeon).", "r²SCAN+rVV10 single point of a slab in our DFT code, 3 runs (192 atoms): 536 to 675 s each on 60 vCPUs (Intel Xeon).", "r²SCAN+rVV10 single point of a slab in our DFT code, 4 runs (80 to 112 atoms): 152 to 455 s each on 16 vCPUs (Intel Xeon)."]}